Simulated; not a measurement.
{"material": "R-3c Cr₂O₃(0001) on P-3m1 BaMg₂Sb₂(0001)", "family": "junctions of semiconductors and insulators", "design": {"substrate": "BaMg2Sb2", "film": "Cr2O3", "fit": 1}, "method": "One abrupt interface between two stoichiometric slabs in vacuum, at 0 K, with the film strained to the substrate. Indices are on the axes of each space group's standard setting. Each crystal was relaxed beforehand in r²SCAN+rVV10 in VASP. The learned potential PET-MAD ranked its faces and endings, and with D3 chose the arrangement, and but for magnetic metals and some other magnets set the film's thinning and inner displacements and each slab's far face, which DFT holds as they are. r²SCAN+rVV10 in our DFT code (PAW, 480 eV, dipole correction) relaxed up to 6 Å on each side of the interface, and the same atoms of each slab alone, for up to three pairs of endings. The values are those of the pair with the highest work of separation less the cost of its two cuts, which is the potential's less what the bare slabs gain in DFT. Band edges are those of the unstrained bulk crystals in HSE06, plus any spin–orbit shift from r²SCAN in VASP, lined up by the atoms' potentials in each slab's middle, and followed to the interface along any field there.", "check_against_measurements": {"summary": "The valence offsets were compared with published measurements on 103 pairs, whatever face was measured, and the conduction offsets on 40, many of them derived from measured gaps. They were 0.91 and 0.93 eV off (root mean square). Half of the valence offsets were within 0.38 eV, but 19 missed by over 1 eV, and the worst by 3.9 eV. Sorted afterwards, those with a face that is said to be made neutral by a partly filled plane, or with a warning of a field, did no better than predicting no change, and those with a gap of over 6 eV were about 1.2 eV off. The work and the dipole are unchecked. About a fifth of the library was added after this comparison: most of its magnets, ordered alloys and semimetals, every crystal of over 24 atoms, and those with Pr, Nd or a noble gas.", "properties": {"valence offset": {"bar": "missed, with a mean error in a change of 0.92 eV, against a bar of 0.35 and 1.76 for predicting no change", "least_change_taken_as_resolved": "0.95 eV"}, "conduction offset": {"bar": "missed, with a mean error in a change of 0.70 eV, against a bar of 0.35 and 1.42 for predicting no change", "least_change_taken_as_resolved": "0.95 eV"}}}, "known_limit": "Our DFT code often warns that a k-mesh, which is shifted off Γ, lacks the crystal's symmetry. For 107 bulk crystals with that warning, the HSE06 gaps were within 0.1 eV of VASP's. Its effect on the slabs is untested.", "warnings": ["HSE06 can miss a magnet's gap by over 1 eV. It makes those of iron(III)'s and chromium(III)'s oxides too wide, and those of manganese(II)'s compounds too narrow.", "Nothing tests how far the two crystals would react in time, or whether this interface could be grown. Other faces, endings or oxygen contents can give very different values."], "substrate": {"formula": "BaMg2Sb2", "space_group": "P-3m1", "lattice_lengths_A": [4.776, 4.776, 8.149], "face": "(0001)", "cells_in_the_ending": 1, "outer_planes_before_relaxing": "Mg, Sb at 0.9 Å", "on_the_relaxed_bare_face": "each element's outermost atom lies at a depth of 0.0 Å for Mg, 0.5 Å for Sb and 2.8 Å for Ba", "hse06_gap_eV": 1.17, "r2scan_rvv10_gap_without_spin_orbit_coupling_eV": 1.16, "spin_orbit_coupling_included": true, "bare_ionisation_energy_eV": 4.18, "bare_electron_affinity_eV": 3.01}, "film": {"formula": "Cr2O3", "space_group": "R-3c", "lattice_lengths_A": [4.943, 4.943, 13.626], "face": "(0001)", "cells_in_the_ending": 1, "outer_planes_before_relaxing": "Cr, O₃ at 0.9 Å, Cr at 1.9 Å, Cr at 2.3 Å", "on_the_relaxed_bare_face": "each element's outermost atom lies at a depth of 0.0 Å for Cr and 0.5 Å for O", "space_group_note": "The group is that without the spins. The cell was relaxed in a magnetic order of lower symmetry.", "note": "The lattice lengths are the unstrained crystal's, and the bare levels the strained film's.", "hse06_gap_eV": 4.54, "r2scan_rvv10_gap_without_spin_orbit_coupling_eV": 2.59, "spin_orbit_coupling_included": false, "bare_ionisation_energy_eV": 5.84, "bare_electron_affinity_eV": 1.29}, "fit": "1 cell of Cr₂O₃(0001) on 1 of BaMg₂Sb₂(0001), with [2-1-10] along [11-20], in 19.8 Å² and 55 atoms; the film is strained by −3.4% and −3.4% in the plane and +2.5% along its normal", "values": {"valence_offset_eV": -2.42, "conduction_offset_eV": 0.95, "work_of_separation_J_per_m2": 1.68, "shortest_distance_across_A": 2.16, "interface_dipole_eV": -0.77, "alignment": "straddling (type I), with the lower conduction edge in BaMg₂Sb₂ and the higher valence edge in BaMg₂Sb₂"}, "standard_errors": {}, "definitions": {"valence_offset_eV": "The film's valence edge less the substrate's.", "conduction_offset_eV": "The film's conduction edge less the substrate's.", "work_of_separation_J_per_m2": "The energy to part the interface into two relaxed slabs, with the film still strained.", "shortest_distance_across_A": "The shortest distance between an atom of the substrate and one of the film.", "interface_dipole_eV": "How far joining raises the film's levels against the substrate's, from where a common vacuum level puts them."}, "search": ["the learned potential PET-MAD, with D3's dispersion, relaxed 32 placings, and has a work of separation of 2.54 J/m² for this one", "BaMg₂Sb₂ ends, before relaxing and in one cell of its face, in Mg, Sb at 0.9 Å", "Cr₂O₃ ends, before relaxing and in one cell of its face, in Cr, O₃ at 0.9 Å, Cr at 1.9 Å, Cr at 2.3 Å", "the potential has no spin, and was given Ga in place of Cr"], "other_endings": [], "bonding": "shortest distance across 2.16 Å (O–Mg, the film's atom first); contacts within 1.17 times their covalent radii and 0.7 Å of both atoms' shortest: O–Mg 15.2 per nm² at 2.16 Å, Cr–Sb 5.1 per nm² at 2.53 Å", "magnetism": ["bulk Cr₂O₃ is antiferromagnetic, with 2.8 µB on Cr, which came lowest from 10 collinear starts in VASP's r²SCAN before it was relaxed, by 23 meV for each magnetic atom; longer and non-collinear orders weren't tried, and the real crystal's may differ", "in our DFT code's spheres, which differ from VASP's, its magnetic atoms nearest the interface have 2.2 µB on Cr, against 2.1 µB on Cr at the bare face; inside the slab they have 2.3 µB on Cr", "Cr₂O₃'s cells are counted as magnetic ones, and its slab's moments needn't cancel", "with spins started as in the bulk, the joined cell has 0.0 µB, and its parts 0.0"], "moments_of_the_structures_atoms_bohr_magnetons": [-0.0, 0.0, -0.0, 0.0, -0.0, 0.0, 0.0, -0.0, 0.0, -0.0, 0.0, 0.0, -0.01, 0.04, -0.01, 2.03, -0.04, -0.04, -0.04, -2.17, 2.29, 0.0, 0.0, 0.0, -2.24, 2.23, 0.01, 0.01, 0.01, -2.26, 2.29, 0.0, 0.0, 0.0, -2.27, 2.28, 0.0, 0.0, 0.0, -2.27, 2.28, 0.0, 0.0, 0.0, -2.28, 2.27, 0.0, 0.0, 0.0, -2.33, 2.22, 0.0, 0.0, 0.0, -2.16], "structure": {"cell_A": [[4.776, 0.0, 0.0], [-2.388, 4.136, 0.0], [0.0, 0.0, 56.0]], "symbols": "Mg Sb Ba Sb Mg Mg Sb Ba Sb Mg Mg Sb Ba Sb Mg Cr O O O Cr Cr O O O Cr Cr O O O Cr Cr O O O Cr Cr O O O Cr Cr O O O Cr Cr O O O Cr Cr O O O Cr", "substrate_atoms": 15, "positions_from_the_learned_potential_A": [[2.38, 1.38, 7.6], [-0.0, 2.76, 8.14], [0.0, 0.0, 10.44], [2.39, 1.38, 12.62], [0.0, 2.76, 13.5], [2.39, 1.38, 15.52], [0.0, 2.76, 16.4], [0.0, 0.0, 18.58], [2.39, 1.38, 20.77], [0.0, 2.76, 21.65], [2.39, 1.38, 23.67], [0.0, 2.76, 24.54], [-0.0, 0.0, 26.75], [2.39, 1.38, 28.76], [0.02, 2.76, 30.33], [2.41, 1.39, 48.4], [0.94, 4.05, 48.16], [0.68, 1.33, 48.16], [-1.55, 2.91, 48.16], [0.02, 2.76, 47.18], [0.02, 0.01, 46.87], [1.5, 2.78, 45.83], [-0.71, 1.47, 45.83], [-0.73, 4.05, 45.83], [2.41, 1.39, 44.93], [0.02, 2.76, 44.41], [0.92, 1.39, 43.51], [3.15, 2.67, 43.51], [3.15, 0.1, 43.51], [0.02, 0.01, 42.51], [2.41, 1.39, 42.18], [1.51, 0.01, 41.18], [1.66, 2.86, 41.18], [-0.72, 1.3, 41.18], [0.02, 2.76, 40.18], [0.02, 0.01, 39.85], [-1.47, 2.77, 38.85], [0.76, 4.05, 38.85], [0.76, 1.48, 38.85], [2.41, 1.39, 37.85], [0.02, 2.77, 37.52], [3.89, 1.38, 36.53], [1.66, 0.1, 36.53], [1.67, 2.67, 36.53], [0.02, 0.01, 35.65], [2.41, 1.39, 35.12], [3.32, 0.01, 34.2], [0.76, 1.28, 34.2], [-1.64, 2.87, 34.2], [0.02, 2.76, 33.29], [0.02, 0.01, 32.84], [1.47, 2.83, 31.88], [-0.65, 1.48, 31.87], [-0.76, 3.98, 31.87], [2.41, 1.38, 31.26]], "relaxed_positions_A": [[2.38, 1.38, 7.6], [-0.0, 2.76, 8.14], [0.0, 0.0, 10.44], [2.39, 1.38, 12.62], [0.0, 2.76, 13.5], [2.39, 1.38, 15.52], [0.0, 2.76, 16.4], [0.0, 0.0, 18.58], [2.39, 1.38, 20.77], [0.0, 2.76, 21.65], [2.39, 1.38, 23.67], [0.0, 2.76, 24.54], [0.0, 0.0, 26.67], [2.39, 1.38, 28.71], [0.02, 2.76, 30.32], [2.41, 1.38, 48.49], [0.93, 4.05, 48.26], [0.68, 1.32, 48.26], [-1.56, 2.91, 48.26], [0.02, 2.76, 47.27], [0.02, 0.01, 46.96], [1.5, 2.77, 45.93], [-0.71, 1.47, 45.92], [-0.73, 4.04, 45.93], [2.41, 1.38, 45.03], [0.02, 2.76, 44.5], [0.92, 1.39, 43.6], [3.15, 2.67, 43.6], [3.15, 0.1, 43.6], [0.02, 0.01, 42.6], [2.41, 1.38, 42.27], [1.5, 0.0, 41.28], [1.66, 2.86, 41.28], [-0.72, 1.29, 41.28], [0.02, 2.76, 40.27], [0.02, 0.01, 39.95], [-1.47, 2.76, 38.95], [0.76, 4.05, 38.95], [0.76, 1.48, 38.95], [2.41, 1.38, 37.95], [0.02, 2.76, 37.62], [3.89, 1.38, 36.62], [1.66, 0.1, 36.62], [1.66, 2.67, 36.62], [0.02, 0.01, 35.61], [2.41, 1.38, 35.29], [3.29, 0.01, 34.27], [0.77, 1.3, 34.27], [-1.62, 2.84, 34.27], [0.02, 2.76, 33.24], [0.02, 0.01, 32.97], [1.48, 2.83, 31.91], [-0.65, 1.46, 31.91], [-0.77, 3.99, 31.91], [2.4, 1.38, 31.24]], "largest_force_eV_per_A": 0.026}, "run_times": ["structure search with the learned potential PET-MAD and D3 (55 atoms): 148 s on 16 vCPUs (AMD EPYC).", "r²SCAN+rVV10 potentials and edges of a bulk crystal in our DFT code, 2 runs (5 to 10 atoms): 6 to 21 s each on 16 vCPUs (AMD EPYC).", "HSE06 band edges of a bulk crystal in our DFT code, 2 runs (5 to 10 atoms): 8 to 43 s each on 16 vCPUs (AMD EPYC, Intel Xeon).", "r²SCAN+rVV10 relaxation of a slab in our DFT code, 3 runs (15 to 55 atoms): 14 to 257 s each on 16 vCPUs (AMD EPYC).", "r²SCAN+rVV10 single point of a slab in our DFT code, 3 runs (15 to 55 atoms): 10 to 280 s each on 16 vCPUs (AMD EPYC, Intel Xeon)."]}